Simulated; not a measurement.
{"formula": "FrNiPS4", "space_group": "I4/mcm", "property": "Bader charges", "method": {"name": "r²SCAN+rVV10, with Bader's analysis of the density", "program": "our DFT code", "known_error": "In our tests on over 100 crystals, our DFT code's and VASP's mean charges of an element differed by 0.01 e in the median, and by about 0.3 e at most, in perchlorates, where our DFT code's match a calculation with all the electrons."}, "notes": ["A Bader charge is not an oxidation state: in a salt it's usually smaller, and in an alloy it also counts how the atoms share the space.", "Our own script averages the atoms' charges, and gives any maximum of the density on a bond between two like atoms of a non-metal or metalloid to those atoms.", "The values leave out spin–orbit coupling.", "The remaining notes are on the crystal's structure and ground state.", "Nearly all the compounds of Fr from which the hull is built are copies of like elements' compounds, so a missing competing phase is likelier than usual.", "The gap in r²SCAN+rVV10 is typically 20 to 30% too narrow, by our tests."], "structure": {"cell": {"a": 8.605, "c": 11.795}, "sites": [["Fr", "4a", 0, 0, 0.25], ["Ni", "4d", 0, 0.5, 0], ["P", "4b", 0, 0.5, 0.25], ["S", "16l", 0.1253, 0.6253, 0.1343]], "relaxed_in": "r²SCAN+rVV10", "starting_structure": "a guess, made by putting other elements into another crystal's structure, with its cell estimated from like compounds, by learned potentials and a fit to DFT's volumes"}, "values": {"mean_charges_e": {"Fr": 0.86, "Ni": 0.59, "P": 1.56, "S": -0.75}, "mean_basin_volumes_Å3": {"Fr": 42.7, "Ni": 16.6, "P": 10.8, "S": 32.5}}, "ground_state": {"method": "r²SCAN+rVV10", "program": "our DFT code", "energy_above_hull_meV_per_atom": 55, "magnetic_order": "none"}, "notes_on_the_results": {"notes": ["The basins leave out 8% of the cell, where the density is under 0.001 electrons per bohr³."]}, "run_times": {"this_property": ["Our DFT code, r²SCAN+rVV10 single point with Bader charges (14 atoms, 5×5×5 k-mesh): 1.7 min on 4 vCPUs (Intel Xeon)."]}}